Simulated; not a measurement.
{"material": "P-6m2 InSe(0001) on Pnnm Bi₂O₂S(021)", "family": "junctions of semiconductors and insulators", "design": {"substrate": "Bi2O2S", "film": "InSe P-6m2", "fit": 1}, "method": "One abrupt interface between two stoichiometric slabs in vacuum, at 0 K, with the film strained to the substrate. Indices are on the axes of each space group's standard setting. Each crystal was relaxed beforehand in r²SCAN+rVV10 in VASP. The learned potential PET-MAD ranked its faces and endings, and with D3 chose the arrangement, and but for magnetic metals and some other magnets set the film's thinning and inner displacements and each slab's far face, which DFT holds as they are. r²SCAN+rVV10 in our DFT code (PAW, 480 eV, dipole correction) relaxed up to 6 Å on each side of the interface, and the same atoms of each slab alone, for up to three pairs of endings. The values are those of the pair with the highest work of separation less the cost of its two cuts, which is the potential's less what the bare slabs gain in DFT. Band edges are those of the unstrained bulk crystals in HSE06, plus any spin–orbit shift, lined up by the atoms' potentials in each slab's middle, and followed to the interface along any field there. The spin–orbit shifts of Bi₂O₂S are HSE06's own, on that build. They're how far the whole zone's edges move, against the mean potential, when the coupling is turned on. The spin–orbit shifts of InSe are from r²SCAN in VASP. For InSe, VASP's first run ended with a residual of over 0.02 in its density, so the shifts are a second's, which left the kinetic energy's density unmixed.", "check_against_measurements": {"summary": "The valence offsets were compared with published measurements on 103 pairs, whatever face was measured, and the conduction offsets on 40, many of them derived from measured gaps. They were 0.91 and 0.93 eV off (root mean square). Half of the valence offsets were within 0.38 eV, but 19 missed by over 1 eV, and the worst by 3.9 eV. Sorted afterwards, those with a face that is said to be made neutral by a partly filled plane, or with a warning of a field, did no better than predicting no change, and those with a gap of over 6 eV were about 1.2 eV off. The work and the dipole are unchecked. About a fifth of the library was added after this comparison: most of its magnets, ordered alloys and semimetals, every crystal of over 24 atoms, and those with Pr, Nd or a noble gas.", "properties": {"valence offset": {"bar": "missed, with a mean error in a change of 0.92 eV, against a bar of 0.35 and 1.76 for predicting no change", "least_change_taken_as_resolved": "0.95 eV"}, "conduction offset": {"bar": "missed, with a mean error in a change of 0.70 eV, against a bar of 0.35 and 1.42 for predicting no change", "least_change_taken_as_resolved": "0.95 eV"}}}, "warnings": ["Nothing tests how far the two crystals would react in time, or whether this interface could be grown. Other faces, endings or oxygen contents can give very different values."], "caution": "Some of these results are doubtful; see the notes after them.", "substrate": {"formula": "Bi2O2S", "space_group": "Pnnm", "lattice_lengths_A": [3.871, 11.922, 3.836], "face": "(021)", "cells_in_the_ending": 1, "outer_planes_before_relaxing": "Bi, O₂S at 0.7 Å, Bi₂ at 1.5 Å, O₂S at 2.3 Å (the cut goes through a plane of Bi₂, and leaves it partly filled, with Bi)", "on_the_relaxed_bare_face": "each element's outermost atom lies at a depth of 0.0 Å for Bi, 0.4 Å for O and 0.6 Å for S", "hse06_gap_eV": 1.23, "r2scan_rvv10_gap_without_spin_orbit_coupling_eV": 1.17, "spin_orbit_coupling_included": true, "bare_ionisation_energy_eV": 5.45, "bare_electron_affinity_eV": 4.22}, "film": {"formula": "InSe", "space_group": "P-6m2", "lattice_lengths_A": [4.026, 4.026, 16.891], "face": "(0001)", "cells_in_the_ending": 1, "outer_planes_before_relaxing": "Se, In at 1.3 Å", "on_the_relaxed_bare_face": "each element's outermost atom lies at a depth of 0.0 Å for Se and 1.3 Å for In", "note": "The lattice lengths are the unstrained crystal's, and the bare levels the strained film's.", "hse06_gap_eV": 1.11, "r2scan_rvv10_gap_without_spin_orbit_coupling_eV": 0.79, "spin_orbit_coupling_included": true, "bare_ionisation_energy_eV": 5.65, "bare_electron_affinity_eV": 4.54}, "fit": "4 cells of InSe(0001) on 1 of Bi₂O₂S(021), with [1-210] along [100], in 54.9 Å² and 134 atoms; the film is strained by +1.7% and −3.9% in the plane and +0.8% along its normal", "values": {"valence_offset_eV": -0.31, "conduction_offset_eV": -0.42, "work_of_separation_J_per_m2": 0.26, "shortest_distance_across_A": 3.4, "interface_dipole_eV": -0.11, "alignment": "staggered (type II), with the lower conduction edge in InSe and the higher valence edge in Bi₂O₂S"}, "standard_errors": {}, "definitions": {"valence_offset_eV": "The film's valence edge less the substrate's.", "conduction_offset_eV": "The film's conduction edge less the substrate's.", "work_of_separation_J_per_m2": "The energy to part the interface into two relaxed slabs, with the film still strained.", "shortest_distance_across_A": "The shortest distance between an atom of the substrate and one of the film.", "interface_dipole_eV": "How far joining raises the film's levels against the substrate's, from where a common vacuum level puts them."}, "search": ["the learned potential PET-MAD, with D3's dispersion, relaxed 32 placings, and has a work of separation of 0.30 J/m² for this one", "Bi₂O₂S ends, before relaxing and in one cell of its face, in Bi, O₂S at 0.7 Å, Bi₂ at 1.5 Å, O₂S at 2.3 Å (the cut goes through a plane of Bi₂, and leaves it partly filled, with Bi)", "InSe ends, before relaxing and in one cell of its face, in Se, In at 1.3 Å"], "other_endings": [], "bonding": "shortest distance across 3.40 Å (Se–Bi, the film's atom first); contacts within 1.17 times their covalent radii and 0.7 Å of both atoms' shortest: none", "structure": {"cell_A": [[3.871, 0.0, 0.0], [0.0, 14.176, 0.0], [0.0, 0.0, 69.12]], "symbols": "Bi O S O Bi Bi O S O Bi Bi O S O Bi Bi O S O Bi Bi O S O Bi Bi O S O Bi Bi O S O Bi Bi O S O Bi Bi O S O Bi Bi O S O Bi Bi O S O Bi Bi O S O Bi Bi O S O Bi Bi O S O Bi Se In In Se Se In In Se Se In In Se Se In In Se Se In In Se Se In In Se Se In In Se Se In In Se Se In In Se Se In In Se Se In In Se Se In In Se Se In In Se Se In In Se Se In In Se Se In In Se", "substrate_atoms": 70, "positions_from_the_learned_potential_A": [[0.03, 5.68, 6.77], [2.13, 4.41, 7.18], [2.17, 7.66, 7.41], [1.7, 11.39, 7.49], [3.38, 10.32, 8.19], [1.69, 13.44, 8.38], [3.65, 12.47, 9.0], [0.04, 1.79, 9.09], [0.18, 5.29, 8.88], [2.15, 3.99, 9.28], [0.27, 7.28, 9.98], [2.17, 6.3, 10.65], [2.08, 9.87, 10.56], [1.72, 13.4, 10.58], [3.58, 12.42, 11.35], [1.51, 1.49, 11.55], [3.65, 0.26, 12.24], [0.0, 3.8, 12.24], [0.22, 7.33, 12.25], [2.25, 6.27, 12.93], [0.31, 9.45, 13.17], [2.16, 8.39, 13.85], [1.94, 11.92, 13.86], [1.71, 1.28, 13.86], [3.56, 0.22, 14.54], [1.62, 3.4, 14.78], [3.65, 2.34, 15.46], [0.0, 5.87, 15.47], [0.22, 9.41, 15.47], [2.25, 8.35, 16.16], [0.31, 11.53, 16.39], [2.16, 10.46, 17.08], [1.94, 14.0, 17.08], [1.71, 3.36, 17.09], [3.56, 2.3, 17.77], [1.62, 5.48, 18.01], [3.65, 4.41, 18.69], [0.0, 7.95, 18.69], [0.22, 11.49, 18.7], [2.25, 10.42, 19.38], [0.31, 13.6, 19.62], [2.16, 12.54, 20.3], [1.94, 1.9, 20.31], [1.71, 5.43, 20.31], [3.56, 4.37, 21.0], [1.62, 7.55, 21.23], [3.65, 6.49, 21.91], [0.0, 10.03, 21.92], [0.22, 13.56, 21.93], [2.25, 12.5, 22.61], [0.31, 1.5, 22.84], [2.17, 0.43, 23.47], [1.91, 4.04, 23.44], [1.73, 7.49, 23.52], [3.48, 6.28, 24.21], [1.68, 9.51, 24.44], [3.69, 8.53, 25.2], [0.23, 12.06, 25.22], [0.23, 1.47, 25.09], [2.18, 0.45, 25.78], [0.22, 3.74, 26.42], [2.11, 2.49, 26.8], [1.95, 6.01, 26.66], [1.74, 9.44, 26.78], [3.66, 8.44, 27.4], [1.48, 11.56, 27.63], [3.65, 10.51, 28.31], [0.25, 0.08, 28.21], [0.19, 3.34, 28.52], [1.97, 2.09, 28.93], [0.1, 10.73, 62.35], [0.1, 13.05, 61.05], [0.09, 13.05, 58.27], [0.09, 10.73, 56.98], [2.03, 11.94, 53.83], [0.09, 10.71, 52.54], [0.09, 10.7, 49.76], [2.03, 11.93, 48.47], [0.09, 10.73, 45.32], [0.09, 13.05, 44.03], [0.09, 13.05, 41.25], [0.09, 10.73, 39.96], [2.03, 11.94, 36.81], [0.09, 10.71, 35.5], [0.08, 10.71, 32.67], [2.01, 11.94, 31.36], [2.04, 0.1, 62.35], [2.04, 2.42, 61.05], [2.03, 2.41, 58.27], [2.03, 0.09, 56.98], [0.09, 1.31, 53.83], [2.03, 0.08, 52.54], [2.03, 0.07, 49.76], [0.09, 1.3, 48.47], [2.03, 0.1, 45.32], [2.03, 2.42, 44.03], [2.03, 2.41, 41.25], [2.03, 0.09, 39.96], [0.09, 1.31, 36.81], [2.03, 0.06, 35.56], [2.03, 14.16, 32.79], [0.1, 1.34, 31.64], [0.1, 3.64, 62.35], [0.1, 5.96, 61.05], [0.09, 5.96, 58.27], [0.09, 3.64, 56.98], [2.03, 4.85, 53.83], [0.09, 3.62, 52.54], [0.09, 3.62, 49.76], [2.03, 4.84, 48.47], [0.09, 3.64, 45.32], [0.09, 5.97, 44.03], [0.09, 5.96, 41.25], [0.09, 3.64, 39.96], [2.03, 4.85, 36.81], [0.09, 3.63, 35.55], [0.09, 3.73, 32.79], [2.03, 4.84, 31.4], [2.04, 7.19, 62.35], [2.04, 9.51, 61.05], [2.03, 9.5, 58.27], [2.03, 7.18, 56.98], [0.09, 8.39, 53.83], [2.03, 7.17, 52.54], [2.03, 7.16, 49.76], [0.09, 8.39, 48.47], [2.03, 7.19, 45.32], [2.03, 9.51, 44.03], [2.03, 9.5, 41.25], [2.03, 7.18, 39.96], [0.09, 8.39, 36.81], [2.03, 7.16, 35.52], [2.02, 7.17, 32.7], [0.08, 8.38, 31.38]], "relaxed_positions_A": [[0.03, 5.68, 6.77], [2.13, 4.41, 7.18], [2.17, 7.66, 7.41], [1.7, 11.39, 7.49], [3.38, 10.32, 8.19], [1.69, 13.44, 8.38], [3.65, 12.47, 9.0], [0.04, 1.79, 9.09], [0.18, 5.29, 8.88], [2.15, 3.99, 9.28], [0.27, 7.28, 9.98], [2.17, 6.3, 10.65], [2.08, 9.87, 10.56], [1.72, 13.4, 10.58], [3.58, 12.42, 11.35], [1.51, 1.49, 11.55], [3.65, 0.26, 12.24], [0.0, 3.8, 12.24], [0.22, 7.33, 12.25], [2.25, 6.27, 12.93], [0.31, 9.45, 13.17], [2.16, 8.39, 13.85], [1.94, 11.92, 13.86], [1.71, 1.28, 13.86], [3.56, 0.22, 14.54], [1.62, 3.4, 14.78], [3.65, 2.34, 15.46], [0.0, 5.87, 15.47], [0.22, 9.41, 15.47], [2.25, 8.35, 16.16], [0.31, 11.53, 16.39], [2.16, 10.46, 17.08], [1.94, 14.0, 17.08], [1.71, 3.36, 17.09], [3.56, 2.3, 17.77], [1.62, 5.48, 18.01], [3.65, 4.41, 18.69], [0.0, 7.95, 18.69], [0.22, 11.49, 18.7], [2.25, 10.42, 19.38], [0.31, 13.6, 19.62], [2.16, 12.54, 20.3], [1.94, 1.9, 20.31], [1.71, 5.43, 20.31], [3.56, 4.37, 21.0], [1.62, 7.55, 21.23], [3.65, 6.49, 21.91], [0.0, 10.03, 21.92], [0.22, 13.56, 21.93], [2.25, 12.5, 22.61], [0.31, 1.5, 22.84], [2.17, 0.43, 23.48], [1.89, 4.07, 23.45], [1.74, 7.48, 23.53], [3.49, 6.27, 24.18], [1.67, 9.51, 24.44], [3.69, 8.53, 25.22], [0.17, 12.03, 25.27], [0.23, 1.46, 25.09], [2.19, 0.48, 25.77], [0.23, 3.8, 26.48], [2.11, 2.49, 26.83], [1.97, 5.99, 26.73], [1.75, 9.46, 26.8], [3.66, 8.47, 27.41], [1.47, 11.58, 27.62], [3.67, 10.52, 28.36], [0.22, 0.11, 28.29], [0.19, 3.36, 28.57], [2.0, 2.09, 28.94], [0.11, 10.75, 62.37], [0.11, 13.07, 61.08], [0.1, 13.06, 58.29], [0.1, 10.74, 57.0], [2.03, 11.95, 53.86], [0.1, 10.73, 52.56], [0.1, 10.72, 49.78], [2.03, 11.95, 48.49], [0.1, 10.75, 45.34], [0.1, 13.07, 44.05], [0.1, 13.06, 41.27], [0.1, 10.74, 39.98], [2.03, 11.95, 36.83], [0.1, 10.73, 35.52], [0.09, 10.72, 32.7], [2.03, 11.96, 31.4], [2.04, 0.11, 62.37], [2.04, 2.43, 61.08], [2.03, 2.43, 58.29], [2.04, 0.11, 57.0], [0.1, 1.32, 53.86], [2.03, 0.1, 52.56], [2.03, 0.09, 49.78], [0.1, 1.32, 48.49], [2.03, 0.12, 45.34], [2.03, 2.44, 44.05], [2.03, 2.43, 41.27], [2.04, 0.11, 39.98], [0.1, 1.32, 36.83], [2.03, 0.08, 35.58], [2.03, 14.18, 32.82], [0.1, 1.33, 31.66], [0.11, 3.66, 62.37], [0.11, 5.98, 61.08], [0.1, 5.97, 58.29], [0.1, 3.65, 57.0], [2.03, 4.87, 53.86], [0.1, 3.64, 52.56], [0.1, 3.63, 49.78], [2.03, 4.86, 48.49], [0.1, 3.66, 45.34], [0.1, 5.98, 44.05], [0.1, 5.97, 41.27], [0.1, 3.65, 39.98], [2.03, 4.87, 36.83], [0.1, 3.65, 35.56], [0.1, 3.72, 32.8], [2.03, 4.86, 31.43], [2.04, 7.2, 62.37], [2.04, 9.52, 61.08], [2.03, 9.52, 58.29], [2.04, 7.2, 57.0], [0.1, 8.41, 53.86], [2.03, 7.18, 52.56], [2.03, 7.18, 49.78], [0.1, 8.4, 48.49], [2.03, 7.2, 45.34], [2.03, 9.52, 44.05], [2.03, 9.52, 41.27], [2.04, 7.2, 39.98], [0.1, 8.41, 36.83], [2.03, 7.18, 35.54], [2.03, 7.18, 32.73], [0.1, 8.4, 31.42]], "largest_force_eV_per_A": 0.044}, "notes_on_the_results": {"warnings": ["Bi₂O₂S's bare levels, and so the dipole, are those of its partly filled plane, and may be far from a real surface's. So may the line-up, where the crystals hardly bond.", "The comparison with measurements had no search of the whole zone, and took every spin–orbit shift from r²SCAN, so it doesn't test how the edges of Bi₂O₂S are found here."]}, "run_times": ["structure search with the learned potential PET-MAD and D3 (134 atoms): 270 s on 16 vCPUs (AMD EPYC).", "r²SCAN+rVV10 potentials and edges of a bulk crystal in our DFT code, 2 runs (8 to 10 atoms): 5 to 7 s each on 16 vCPUs (AMD EPYC).", "HSE06 band edges of a bulk crystal in our DFT code, 2 runs (8 to 10 atoms): 10 to 12 s each on 16 vCPUs (AMD EPYC).", "r²SCAN+rVV10 relaxation of a slab in our DFT code, 3 runs (64 to 134 atoms): 72 to 1,253 s each on 16 vCPUs (Intel Xeon).", "r²SCAN+rVV10 single point of a slab in our DFT code, 3 runs (64 to 134 atoms): 52 to 285 s each on 16 vCPUs (Intel Xeon).", "HSE06 band edges of Bi₂O₂S, at listed points and over the zone, in our DFT code (10 atoms): 16 s on 16 vCPUs (AMD EPYC).", "HSE06 band edges of Bi₂O₂S over the zone, without and with spin–orbit coupling, each started from r²SCAN, in our DFT code (10 atoms): 203 s on 16 vCPUs (Intel Xeon).", "HSE06 band edges of InSe, at listed points and over the zone, in our DFT code (8 atoms): 28 s on 16 vCPUs (Intel Xeon)."]}